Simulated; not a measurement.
{"material": "Fm-3m HfN(100) on I-42d ZnGeAs₂(110)", "family": "metals on semiconductors and insulators", "design": {"substrate": "ZnGeAs2", "film": "HfN", "fit": 1}, "method": "One abrupt interface between two stoichiometric slabs in vacuum, at 0 K, with the film strained to the substrate. Indices are on the axes of each space group's standard setting. Each crystal was relaxed beforehand in r²SCAN+rVV10 in VASP. The learned potential PET-MAD ranked its faces and endings, and with D3 chose the arrangement, and but for magnetic metals and some other magnets set the film's thinning and inner displacements and each slab's far face, which DFT holds as they are. r²SCAN+rVV10 in our DFT code (PAW, 480 eV, dipole correction) relaxed up to 6 Å on each side of the interface, and the same atoms of each slab alone, for up to three pairs of endings. The values are those of the pair with the highest work of separation less the cost of its two cuts, which is the potential's less what the bare slabs gain in DFT. Band edges are those of the unstrained bulk crystals in HSE06, plus any spin–orbit shift from r²SCAN in VASP, lined up by the atoms' potentials in each slab's middle, and followed to the interface along any field there.", "check_against_measurements": {"summary": "The barriers were compared with published measurements on 249 pairs, whatever face was measured and with a pair's two barriers related by its measured gap, and were 0.45 eV off for electrons and 0.53 for holes (root mean square), with the largest misses on wide gaps. Their differences between two substrates under one metal beat predicting none, though for electrons only narrowly without the gaps of over 5 eV, but those between two metals on one substrate didn't: they were 0.44 eV off against 0.38, though 70% of those measured at 0.2 eV or more had the right sign. The works were compared with those of 62 pairs, mostly from liquid drops on ceramics or glass and then raised by 28% (the median by which the solid metals' calculated surface energies exceed their liquids' measured surface tensions), and were 0.76 J/m² too high on average, most of all on nitrides, SiC and diamond, and their differences were worse than predicting none (1.04 against 0.54 J/m²). The dipole is unchecked. Where two metals' barriers were calculated to differ by 0.65 eV or more, the measured difference was typically a third of that, so a ranking of metals is the calculation's, and may not hold in real contacts. The 25 electron barriers that were calculated at 0.6 eV or less, with 1.5 eV or more for holes, were 0.5 eV too low on average. About a fifth of the library was added after this comparison: most of its magnets, ordered alloys and semimetals, every crystal of over 24 atoms, and those with Pr, Nd or a noble gas. Eleven electron barriers with those metals, seven of them Cr's, were then 0.77 eV off, or 0.43 without Cr on BN, which was 2.2 eV too low. Three more were stopped unfinished.", "properties": {"electron barrier": {"bar": "missed, with an error in a change of substrate of 0.63 eV, against a bar of 0.40 and 1.31 for predicting no change", "least_change_taken_as_resolved": "0.65 eV"}, "hole barrier": {"bar": "missed, with an error in a change of substrate of 0.80 eV, against a bar of 0.40 and 1.71 for predicting no change", "least_change_taken_as_resolved": "0.8 eV"}}, "failed": {"a barrier's change between two metals on one substrate": "an error of 0.44 eV, against a bar of 0.40 and 0.38 for predicting no change", "work of separation": "an error in a change of 1.04 J/m², against a bar of 0.45 and 0.54 for predicting no change"}}, "known_limit": "Against measurements of liquid metals on crystals with a gap, this method's works of separation did worse than predicting no change. They are those of ideal, clean faces, and can be many times the measured ones, above all on diamond, SiC and nitrides. Our DFT code often warns that a k-mesh, which is shifted off Γ, lacks the crystal's symmetry. For 107 bulk crystals with that warning, the HSE06 gaps were within 0.1 eV of VASP's. Its effect on the slabs is untested.", "warnings": ["Nothing tests how far the two crystals would react in time, or whether this interface could be grown. Other faces, endings or oxygen contents can give very different values."], "substrate": {"formula": "ZnGeAs2", "space_group": "I-42d", "lattice_lengths_A": [5.655, 5.655, 11.166], "face": "(110)", "cells_in_the_ending": 1, "outer_planes_before_relaxing": "ZnGeAs₂, ZnGeAs₂ at 2.0 Å", "on_the_relaxed_bare_face": "each element's outermost atom lies at a depth of 0.0 Å for As, 0.8 Å for Zn and 0.8 Å for Ge", "hse06_gap_eV": 1.02, "r2scan_rvv10_gap_without_spin_orbit_coupling_eV": 0.65, "spin_orbit_coupling_included": true, "bare_ionisation_energy_eV": 5.14, "bare_electron_affinity_eV": 4.12}, "film": {"formula": "HfN", "space_group": "Fm-3m", "lattice_lengths_A": [4.514, 4.514, 4.514], "face": "(100)", "cells_in_the_ending": 1, "outer_planes_before_relaxing": "HfN, HfN at 2.3 Å", "on_the_relaxed_bare_face": "each element's outermost atom lies at a depth of 0.0 Å for N and 0.2 Å for Hf", "note": "The lattice lengths are the unstrained crystal's, and the bare levels the strained film's.", "bare_work_function_eV": 2.21}, "fit": "9 cells of HfN(100) on 2 of ZnGeAs₂(110), with [01-3] along [1-11], in 89.3 Å² and 204 atoms; the film is strained by +1.5% and −4.0% in the plane and +0.7% along its normal", "values": {"electron_barrier_eV": 0.35, "hole_barrier_eV": 0.67, "work_of_separation_J_per_m2": 1.77, "shortest_distance_across_A": 2.84, "interface_dipole_eV": -2.26}, "standard_errors": {}, "definitions": {"electron_barrier_eV": "The substrate's conduction edge less the Fermi level.", "hole_barrier_eV": "The Fermi level less the substrate's valence edge.", "work_of_separation_J_per_m2": "The energy to part the interface into two relaxed slabs, with the film still strained.", "shortest_distance_across_A": "The shortest distance between an atom of the substrate and one of the film.", "interface_dipole_eV": "How far joining raises the film's levels against the substrate's, from where a common vacuum level puts them."}, "search": ["the learned potential PET-MAD, with D3's dispersion, relaxed 32 placings, and has a work of separation of 1.59 J/m² for this one", "ZnGeAs₂ ends, before relaxing and in one cell of its face, in ZnGeAs₂, ZnGeAs₂ at 2.0 Å", "HfN ends, before relaxing and in one cell of its face, in HfN, HfN at 2.3 Å"], "other_endings": [], "bonding": "shortest distance across 2.84 Å (Hf–As, the film's atom first); contacts within 1.17 times their covalent radii and 0.7 Å of both atoms' shortest: Hf–As 7.8 per nm² at 2.84–3.02 Å, Hf–Ge 4.5 per nm² at 2.88–3.24 Å, Hf–Zn 3.4 per nm² at 3.21–3.39 Å", "structure": {"cell_A": [[6.867, 0.0, 0.0], [2.446, 13.004, 0.0], [0.0, 0.0, 50.4]], "symbols": "As Zn Ge As As Zn Ge As As Zn Ge As As Zn Ge As As Zn Ge As As Zn Ge As As Zn Ge As As Zn Ge As As Zn Ge As As Zn Ge As As Zn Ge As As Zn Ge As As Zn Ge As As Zn Ge As As Zn Ge As As Zn Ge As As Zn Ge As As Zn Ge As As Zn Ge As As Zn Ge As As Zn Ge As As Zn Ge As As Zn Ge As As Zn Ge As Hf N Hf N Hf N Hf N Hf N Hf N Hf N Hf N Hf N Hf N Hf N Hf N Hf N Hf N Hf N Hf N Hf N Hf N Hf N Hf N Hf N Hf N Hf N Hf N Hf N Hf N Hf N Hf N Hf N Hf N Hf N Hf N Hf N Hf N Hf N Hf N Hf N Hf N Hf N Hf N Hf N Hf N Hf N Hf N Hf N Hf N Hf N Hf N Hf N Hf N Hf N Hf N Hf N Hf N", "substrate_atoms": 96, "positions_from_the_learned_potential_A": [[1.35, 3.98, 6.94], [6.12, 3.07, 7.72], [6.17, 12.66, 7.74], [5.85, 0.65, 7.18], [2.32, 0.85, 9.29], [2.26, 3.31, 9.17], [2.49, 12.99, 9.28], [4.6, 4.05, 9.32], [5.75, 0.8, 11.3], [5.89, 13.0, 11.31], [5.75, 3.24, 11.3], [1.19, 4.05, 11.28], [4.63, 4.06, 13.29], [0.0, -0.0, 13.3], [2.33, 3.25, 13.3], [2.3, 0.81, 13.3], [1.2, 4.07, 15.29], [5.76, 3.25, 15.3], [3.43, 0.0, 15.3], [5.73, 0.81, 15.3], [2.3, 0.81, 17.29], [2.33, 3.25, 17.3], [0.0, -0.0, 17.3], [4.63, 4.07, 17.3], [5.73, 0.81, 19.29], [1.22, 6.5, 19.3], [5.76, 3.25, 19.3], [1.19, 4.06, 19.3], [4.63, 4.06, 21.29], [0.0, -0.0, 21.29], [2.33, 3.25, 21.29], [2.3, 0.81, 21.3], [1.2, 4.07, 23.29], [5.76, 3.25, 23.29], [3.43, 0.0, 23.29], [5.73, 0.81, 23.3], [2.3, 0.83, 25.28], [2.4, 3.26, 25.25], [2.46, 12.98, 25.27], [4.69, 4.07, 25.3], [5.79, 0.78, 27.3], [8.08, 6.49, 27.3], [5.95, 3.21, 27.22], [1.35, 4.08, 27.26], [4.94, 3.94, 29.28], [0.39, 0.01, 29.07], [2.49, 3.43, 29.34], [2.67, 0.93, 29.42], [6.0, 10.48, 6.94], [3.91, 9.57, 7.72], [1.51, 6.15, 7.74], [3.64, 7.16, 7.18], [6.98, 7.35, 9.29], [6.92, 9.81, 9.17], [4.7, 6.49, 9.28], [2.39, 10.55, 9.32], [3.54, 7.3, 11.3], [1.24, 6.5, 11.31], [3.54, 9.74, 11.3], [5.85, 10.55, 11.28], [2.42, 10.56, 13.29], [4.66, 6.5, 13.3], [6.99, 9.75, 13.3], [6.96, 7.32, 13.3], [5.85, 10.57, 15.29], [3.55, 9.75, 15.3], [1.22, 6.5, 15.3], [3.52, 7.31, 15.3], [6.95, 7.31, 17.29], [6.99, 9.75, 17.3], [4.66, 6.5, 17.3], [2.42, 10.57, 17.3], [3.52, 7.32, 19.29], [3.43, -0.0, 19.3], [3.55, 9.75, 19.3], [5.85, 10.56, 19.3], [2.42, 10.56, 21.29], [4.66, 6.5, 21.29], [6.99, 9.75, 21.29], [6.96, 7.32, 21.3], [5.85, 10.57, 23.29], [3.55, 9.75, 23.29], [8.09, 6.5, 23.29], [3.52, 7.31, 23.3], [6.96, 7.32, 25.31], [6.93, 9.74, 25.28], [4.66, 6.52, 25.3], [2.35, 10.54, 25.29], [3.51, 7.31, 27.34], [3.44, 0.02, 27.26], [3.4, 9.78, 27.35], [5.68, 10.59, 27.21], [2.04, 10.59, 29.33], [5.02, 6.35, 28.96], [6.43, 9.83, 29.36], [7.17, 7.41, 29.36], [2.02, 6.8, 43.23], [6.84, 6.08, 43.46], [6.84, 6.08, 41.07], [2.02, 6.8, 41.08], [2.01, 6.8, 38.81], [6.84, 6.08, 38.81], [6.84, 6.08, 36.52], [2.02, 6.8, 36.58], [2.0, 6.81, 34.3], [6.84, 6.08, 34.18], [6.83, 6.14, 31.91], [2.05, 6.8, 32.04], [3.32, 9.69, 43.23], [8.15, 8.97, 43.46], [8.14, 8.97, 41.07], [3.32, 9.69, 41.08], [3.32, 9.69, 38.81], [8.15, 8.97, 38.81], [8.15, 8.97, 36.55], [3.32, 9.69, 36.58], [3.3, 9.69, 34.31], [8.15, 8.97, 34.19], [8.16, 8.95, 31.6], [3.34, 9.64, 32.09], [6.1, 8.24, 43.23], [4.06, 7.52, 43.46], [4.06, 7.52, 41.07], [6.1, 8.24, 41.08], [6.1, 8.25, 38.81], [4.06, 7.52, 38.81], [4.06, 7.52, 36.52], [6.1, 8.25, 36.59], [6.14, 8.25, 34.33], [4.06, 7.52, 34.23], [4.07, 7.52, 32.11], [6.12, 8.26, 32.14], [4.63, 12.58, 43.23], [2.59, 11.86, 43.46], [2.58, 11.86, 41.07], [4.63, 12.58, 41.08], [4.63, 12.58, 38.81], [2.58, 11.86, 38.81], [2.58, 11.86, 36.51], [4.63, 12.58, 36.58], [4.62, 12.58, 34.3], [2.58, 11.85, 34.18], [2.58, 11.8, 31.94], [4.62, 12.5, 32.1], [7.41, 11.13, 43.23], [5.37, 10.41, 43.46], [5.36, 10.41, 41.07], [7.41, 11.13, 41.08], [7.41, 11.14, 38.81], [5.36, 10.41, 38.81], [5.37, 10.42, 36.53], [7.41, 11.14, 36.58], [7.42, 11.12, 34.31], [5.37, 10.4, 34.21], [5.39, 10.39, 32.01], [7.41, 11.16, 32.09], [3.49, 2.47, 43.23], [1.45, 1.74, 43.46], [1.44, 1.74, 41.07], [3.49, 2.46, 41.08], [3.49, 2.47, 38.81], [1.44, 1.74, 38.81], [1.44, 1.74, 36.51], [3.49, 2.46, 36.58], [3.47, 2.46, 34.31], [1.44, 1.74, 34.14], [1.45, 1.73, 31.81], [3.49, 2.47, 32.12], [6.27, 1.02, 43.23], [4.23, 0.3, 43.46], [4.22, 0.3, 41.07], [6.27, 1.02, 41.08], [6.27, 1.02, 38.81], [4.23, 0.3, 38.81], [4.23, 0.3, 36.51], [6.27, 1.02, 36.55], [6.27, 1.02, 34.26], [4.22, 0.3, 34.16], [4.18, 0.32, 31.94], [6.25, 1.02, 31.91], [4.8, 5.36, 43.23], [2.75, 4.63, 43.46], [2.75, 4.63, 41.07], [4.8, 5.35, 41.08], [4.8, 5.36, 38.81], [2.75, 4.63, 38.81], [2.75, 4.63, 36.52], [4.79, 5.35, 36.58], [4.8, 5.35, 34.31], [2.75, 4.63, 34.18], [2.73, 4.61, 31.96], [4.78, 5.38, 32.07], [7.58, 3.91, 43.23], [5.53, 3.19, 43.46], [5.53, 3.19, 41.07], [7.58, 3.91, 41.08], [7.58, 3.91, 38.81], [5.53, 3.19, 38.81], [5.53, 3.18, 36.51], [7.57, 3.91, 36.57], [7.57, 3.9, 34.29], [5.53, 3.18, 34.19], [5.53, 3.21, 31.93], [7.54, 3.94, 32.06]], "relaxed_positions_A": [[1.35, 3.98, 6.94], [6.12, 3.07, 7.72], [6.17, 12.66, 7.74], [5.85, 0.65, 7.18], [2.32, 0.85, 9.29], [2.26, 3.31, 9.17], [2.49, 12.99, 9.28], [4.6, 4.05, 9.32], [5.75, 0.8, 11.3], [5.89, 13.0, 11.31], [5.75, 3.24, 11.3], [1.19, 4.05, 11.28], [4.63, 4.06, 13.29], [0.0, 0.0, 13.3], [2.33, 3.25, 13.3], [2.3, 0.81, 13.3], [1.2, 4.07, 15.29], [5.76, 3.25, 15.3], [3.43, 0.0, 15.3], [5.73, 0.81, 15.3], [2.3, 0.81, 17.29], [2.33, 3.25, 17.3], [0.0, 0.0, 17.3], [4.63, 4.07, 17.3], [5.73, 0.81, 19.29], [1.22, 6.5, 19.3], [5.76, 3.25, 19.3], [1.19, 4.06, 19.3], [4.63, 4.06, 21.29], [0.0, 0.0, 21.29], [2.33, 3.25, 21.29], [2.3, 0.81, 21.3], [1.2, 4.07, 23.29], [5.76, 3.25, 23.29], [3.43, 0.0, 23.29], [5.73, 0.81, 23.3], [2.29, 0.83, 25.28], [2.4, 3.26, 25.25], [2.45, 12.97, 25.27], [4.7, 4.08, 25.31], [5.78, 0.8, 27.28], [8.07, 6.5, 27.32], [5.95, 3.24, 27.24], [1.36, 4.09, 27.26], [4.91, 3.96, 29.27], [0.4, -0.01, 29.01], [2.48, 3.43, 29.34], [2.62, 0.94, 29.44], [6.0, 10.48, 6.94], [3.91, 9.57, 7.72], [1.51, 6.15, 7.74], [3.64, 7.16, 7.18], [6.98, 7.35, 9.29], [6.92, 9.81, 9.17], [4.7, 6.49, 9.28], [2.39, 10.55, 9.32], [3.54, 7.3, 11.3], [1.24, 6.5, 11.31], [3.54, 9.74, 11.3], [5.85, 10.55, 11.28], [2.42, 10.56, 13.29], [4.66, 6.5, 13.3], [6.99, 9.75, 13.3], [6.96, 7.32, 13.3], [5.85, 10.57, 15.29], [3.55, 9.75, 15.3], [1.22, 6.5, 15.3], [3.52, 7.31, 15.3], [6.95, 7.31, 17.29], [6.99, 9.75, 17.3], [4.66, 6.5, 17.3], [2.42, 10.57, 17.3], [3.52, 7.32, 19.29], [3.43, 0.0, 19.3], [3.55, 9.75, 19.3], [5.85, 10.56, 19.3], [2.42, 10.56, 21.29], [4.66, 6.5, 21.29], [6.99, 9.75, 21.29], [6.96, 7.32, 21.3], [5.85, 10.57, 23.29], [3.55, 9.75, 23.29], [8.09, 6.5, 23.29], [3.52, 7.31, 23.3], [6.96, 7.32, 25.3], [6.92, 9.74, 25.29], [4.66, 6.52, 25.32], [2.35, 10.54, 25.3], [3.51, 7.32, 27.36], [3.41, 0.03, 27.28], [3.42, 9.79, 27.36], [5.7, 10.6, 27.22], [2.08, 10.59, 29.35], [5.0, 6.41, 29.06], [6.49, 9.86, 29.36], [7.18, 7.45, 29.38], [2.02, 6.79, 43.25], [6.84, 6.07, 43.47], [6.84, 6.07, 41.08], [2.02, 6.79, 41.09], [2.01, 6.79, 38.82], [6.84, 6.07, 38.82], [6.84, 6.07, 36.5], [2.02, 6.8, 36.6], [2.01, 6.79, 34.32], [6.84, 6.08, 34.16], [6.83, 6.14, 31.91], [2.04, 6.78, 32.06], [3.32, 9.68, 43.25], [8.15, 8.96, 43.47], [8.14, 8.96, 41.08], [3.32, 9.68, 41.09], [3.32, 9.68, 38.82], [8.15, 8.96, 38.82], [8.14, 8.96, 36.53], [3.32, 9.68, 36.61], [3.32, 9.67, 34.32], [8.16, 8.96, 34.16], [8.16, 8.95, 31.69], [3.35, 9.64, 32.11], [6.1, 8.24, 43.25], [4.06, 7.51, 43.47], [4.06, 7.51, 41.08], [6.1, 8.24, 41.09], [6.1, 8.24, 38.82], [4.06, 7.52, 38.82], [4.06, 7.51, 36.51], [6.1, 8.24, 36.61], [6.13, 8.25, 34.33], [4.06, 7.51, 34.18], [4.06, 7.52, 32.06], [6.11, 8.26, 32.14], [4.63, 12.57, 43.25], [2.59, 11.85, 43.47], [2.58, 11.85, 41.08], [4.63, 12.57, 41.09], [4.63, 12.57, 38.82], [2.58, 11.85, 38.82], [2.58, 11.85, 36.5], [4.62, 12.58, 36.6], [4.64, 12.55, 34.31], [2.59, 11.85, 34.18], [2.59, 11.8, 31.97], [4.62, 12.5, 32.11], [7.41, 11.13, 43.25], [5.37, 10.4, 43.47], [5.36, 10.4, 41.08], [7.41, 11.13, 41.09], [7.41, 11.13, 38.82], [5.36, 10.41, 38.82], [5.37, 10.41, 36.51], [7.42, 11.12, 36.6], [7.41, 11.12, 34.31], [5.37, 10.4, 34.19], [5.4, 10.38, 31.98], [7.41, 11.16, 32.09], [3.49, 2.46, 43.25], [1.45, 1.74, 43.47], [1.44, 1.74, 41.08], [3.49, 2.46, 41.09], [3.49, 2.46, 38.82], [1.45, 1.74, 38.82], [1.45, 1.74, 36.49], [3.49, 2.46, 36.6], [3.48, 2.46, 34.31], [1.43, 1.73, 34.13], [1.46, 1.72, 31.9], [3.5, 2.47, 32.12], [6.27, 1.01, 43.25], [4.23, 0.29, 43.47], [4.22, 0.29, 41.08], [6.27, 1.01, 41.09], [6.27, 1.01, 38.82], [4.23, 0.29, 38.82], [4.22, 0.29, 36.49], [6.27, 1.02, 36.59], [6.27, 1.02, 34.28], [4.23, 0.3, 34.14], [4.18, 0.32, 31.94], [6.26, 1.02, 31.94], [4.8, 5.35, 43.25], [2.75, 4.62, 43.47], [2.75, 4.62, 41.08], [4.8, 5.35, 41.09], [4.8, 5.35, 38.82], [2.75, 4.63, 38.82], [2.74, 4.62, 36.5], [4.79, 5.35, 36.61], [4.8, 5.35, 34.31], [2.75, 4.63, 34.17], [2.72, 4.62, 31.95], [4.79, 5.36, 32.08], [7.58, 3.9, 43.25], [5.53, 3.18, 43.47], [5.53, 3.18, 41.08], [7.58, 3.9, 41.09], [7.58, 3.9, 38.82], [5.53, 3.18, 38.82], [5.53, 3.18, 36.5], [7.57, 3.9, 36.6], [7.57, 3.91, 34.3], [5.53, 3.17, 34.18], [5.53, 3.21, 31.95], [7.54, 3.93, 32.07]], "largest_force_eV_per_A": 0.078}, "run_times": ["structure search with the learned potential PET-MAD and D3 (204 atoms): 440 s on 16 vCPUs (AMD EPYC).", "r²SCAN+rVV10 potentials and edges of a bulk crystal in our DFT code (8 atoms): 7 s on 16 vCPUs (Intel Xeon).", "HSE06 band edges of a bulk crystal in our DFT code (8 atoms): 28 s on 16 vCPUs (Intel Xeon).", "r²SCAN+rVV10 relaxation of a slab in our DFT code, 3 runs (96 to 204 atoms): 158 to 1,859 s each on 16 vCPUs (AMD EPYC).", "r²SCAN+rVV10 single point of a slab in our DFT code (204 atoms): 1,071 s on 60 vCPUs (AMD EPYC).", "r²SCAN+rVV10 single point of a slab in our DFT code, 2 runs (96 to 108 atoms): 277 to 289 s each on 16 vCPUs (AMD EPYC, Intel Xeon)."]}